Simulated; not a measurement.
{"title": "Diffusion of He through CuAl₂, as an interstitial", "series": ["He in intermetallic compounds, between the sites", "Light impurities in CuAl₂, between the sites"], "method": "Plane-wave PAW DFT in VASP 6.6.1, in a neutral periodic cell of the ideal crystal, of fixed size, with no spin–orbit coupling. The supercells have no spin, though PBEsol tested the guest's main structures for a moment. The learned potentials PET-MAD-S 1.6 and PET-OMAD-S 1.0 proposed structures and shaped the optimiser's steps, and give none of the values. r²SCAN relaxed them with quicker settings: a coarse 2×2×2 k-mesh, a smearing of 0.2 eV, a cutoff of 400 eV, and softer PAW datasets, some with fewer semicore shells. Those also gave the guest's force constants, by central differences with the host held still. Its final energies are single points at 500 eV, with the recommended or harder datasets, on a 5×5×5 mesh in the coarse mesh's density (Harris's energy), extrapolated from a smearing of 0.1 eV to none. For those each structure was given any symmetry that it had within 0.1 Å, and stretched to those datasets' lattice, which was relaxed at 800 eV. r²SCAN+rVV10, PBEsol and RPBE gave single points at those structures on the coarse mesh, stretched to each one's own lattice (for r²SCAN+rVV10 only to first order, by the pressure), and take r²SCAN's correction for the mesh and its force constants. Each relaxed its own gases and elements.", "search": "Between them the potentials found 13 forms and tried 45 paths. r²SCAN's runs on those that could matter numbered 9 for single points, 1 for relaxations and 3 for searches for saddles. Each new saddle that converged was followed down to its ends. Twenty random cases were searched again, harder and from another seed but with the same potentials. They gave no path that was over 0.02 eV (1%) lower. The guest may push out a host atom that stays near, but the crystal has no other defect. In a real film, grain boundaries are often much faster than the lattice.", "definitions": "A migration barrier is the highest saddle of the lowest path found on which the guest can travel without end in those directions, over its lowest form. Directions are on the conventional cell's three axes. The diffusivity is a lone interstitial's, from harmonic transition-state theory for each hop found, summed over the crystal's network of them. It counts only the guest's own vibrations, and leaves out the host's, tunnelling, recrossing, expansion, melting and changes of phase. The theory fails where a barrier is under a few kT, and an error of 0.1 eV is 0.75 decades at 400 °C. The activation energy and D₀ are those of the tangent to ln D against 1/kT. The permeability is the interstitials' steady flux times a film's thickness, with 1 bar of each named gas on one side and no guest on the other. It assumes a dilute solution, surfaces in equilibrium with the gases, and that no compound of the guest forms, so under a reactive gas it's only a coefficient, to be scaled down to the guest's real activity. A relaxation volume is the defect's swelling of the crystal at a fixed shape: the rise in the cell's pressure times its volume, over the bulk modulus for an even scaling of the perfect crystal. A free crystal's can differ much where the crystal is anisotropic or its atoms shift under pressure, and a small one even in sign. The strain energy is roughly what the even swelling would release, and hasn't been taken off.", "known_errors": "We found no sound measurement for this sort of guest and host, so these values are unchecked. In tests, a still finer mesh moved barriers by up to 0.04 eV (3%) in eight cases, harder datasets at 600 eV by up to 0.01 eV (1%) in six, and a self-consistent density by as much in five. The fine mesh's own correction can be 0.2 eV (about 10%), so the path that the coarse one chose may not be quite the lowest. The cell's size wasn't tested. Relaxation volumes come from the coarse mesh, and were up to 12% off for five interstitials, and probably about 20% for copper's vacancy, though one doubtful test gave 50%. A hop that seemed to lie well under the highest had only one single point, which can miss its top.", "host": {"name": "CuAl₂", "structure": "the θ phase", "space_group": "I4/mcm (140)", "r²SCAN lattice constants, Å": [5.994, 5.994, 4.793], "r²SCAN bulk modulus, under a uniform stretch with no relaxation, GPa": 113, "supercell": "96 sites, about 12 Å or more from their images", "formation energy, eV per atom": {"r²SCAN": -0.16, "r²SCAN+rVV10": -0.15, "PBEsol": -0.17, "RPBE": -0.15}, "r²SCAN mean Bader charges, e": {"Cu": -2.06, "Al": 1.03}}, "traps": "In r²SCAN, the Al vacancy binds this guest by 1.38 eV. In r²SCAN, the Cu vacancy binds this guest by 0.60 eV. That vacancy isn't a plain one: with the guest a host atom takes another element's site. With vacancies in equilibrium, r²SCAN has at most about 10^-1 of the guests as interstitials at 400 °C. So a measured diffusivity would be that much lower, unless the guest moves faster with vacancies, which wasn't calculated. Such traps lower the effective diffusivity, but not the steady permeation by interstitials.", "values": {"migration barrier along [0 0 1], eV": {"static": {"r²SCAN": 0.6, "r²SCAN+rVV10": 0.64, "PBEsol": 0.67, "RPBE": 0.53}, "with zero-point energies": {"r²SCAN": 0.58, "r²SCAN+rVV10": 0.62, "PBEsol": 0.65, "RPBE": 0.52}}, "migration barrier in all three dimensions, eV": {"static": {"r²SCAN": 1.18, "r²SCAN+rVV10": 1.16, "PBEsol": 0.94, "RPBE": 1.0}, "with zero-point energies": {"r²SCAN": 1.16, "r²SCAN+rVV10": 1.14, "PBEsol": 0.93, "RPBE": 0.98}}, "agreement": "r²SCAN, r²SCAN+rVV10, PBEsol and RPBE put the lowest static barrier from 0.53 to 0.67 eV, a spread of 23% of r²SCAN's value.", "diffusivity in the fastest direction": {"direction, in r²SCAN at 400 °C": "along [0 0 1]", "log₁₀ D, with D in m²/s": {"100 °C": {"r²SCAN": -14.4, "r²SCAN+rVV10": -14.9, "PBEsol": -15.3, "RPBE": -13.5}, "400 °C": {"r²SCAN": -10.8, "r²SCAN+rVV10": -11.0, "PBEsol": -11.3, "RPBE": -10.3}, "800 °C": {"r²SCAN": -9.1, "r²SCAN+rVV10": -9.3, "PBEsol": -9.4, "RPBE": -8.8}}, "activation energy at 400 °C, eV": {"r²SCAN": 0.6, "r²SCAN+rVV10": 0.64, "PBEsol": 0.67, "RPBE": 0.53}, "log₁₀ D₀ at 400 °C, with D₀ in m²/s": {"r²SCAN": -6.3, "r²SCAN+rVV10": -6.3, "PBEsol": -6.3, "RPBE": -6.3}}, "diffusivity in the slowest direction": {"direction, in r²SCAN at 400 °C": "within the (0 0 1) plane", "log₁₀ D, with D in m²/s": {"100 °C": {"r²SCAN": -22.0, "r²SCAN+rVV10": -21.7, "PBEsol": -18.8, "RPBE": -19.6}, "400 °C": {"r²SCAN": -14.9, "r²SCAN+rVV10": -14.8, "PBEsol": -13.2, "RPBE": -13.6}, "800 °C": {"r²SCAN": -11.6, "r²SCAN+rVV10": -11.5, "PBEsol": -10.5, "RPBE": -10.8}}, "activation energy at 400 °C, eV": {"r²SCAN": 1.18, "r²SCAN+rVV10": 1.16, "PBEsol": 0.94, "RPBE": 1.0}, "log₁₀ D₀ at 400 °C, with D₀ in m²/s": {"r²SCAN": -6.1, "r²SCAN+rVV10": -6.1, "PBEsol": -6.1, "RPBE": -6.1}}, "log₁₀ of the permeability in the fastest direction, in atoms m⁻¹ s⁻¹": {"under He": {"100 °C": {"r²SCAN": -23.1, "r²SCAN+rVV10": -24.0, "PBEsol": -23.3, "RPBE": -21.2}, "400 °C": {"r²SCAN": -5.6, "r²SCAN+rVV10": -6.1, "PBEsol": -5.7, "RPBE": -4.5}, "800 °C": {"r²SCAN": 2.5, "r²SCAN+rVV10": 2.2, "PBEsol": 2.5, "RPBE": 3.2}}}}, "the lowest form, in r²SCAN": {"form": "The guest lies 1.35 Å from the nearest site, which is one of Al. Site with no atom of its own within 0.7 Å: Al (1.3 Å from the guest). An atom of Al (2.1 Å from the guest) lies off the sites, or shares one.", "guest's nearest atoms' distances, Å": {"Al": [2.05, 2.05]}, "guest's Bader charge, e": -0.15, "guest's Bader volume, Å³": 5.9, "quanta of the guest's vibrations, meV": [44, 49, 53], "relaxation volume, Å³": 13.6, "strain energy of the fixed cell, eV": 0.05, "atoms around the guest (x y z from it, Å)": "Al -1.45 -1.45 0.00; Al 1.45 1.45 0.00; Al 0.96 -0.96 2.48; Al -0.96 0.96 2.48; Al -0.96 0.96 -2.48; Al 0.96 -0.96 -2.48; Al 2.06 -2.06 0.00; Al -2.06 2.06 0.00; Cu 2.99 0.00 -1.21; Cu -2.99 0.00 -1.21; Cu 0.00 2.99 -1.21; Cu 0.00 -2.99 -1.21; Cu 2.99 0.00 1.21; Cu -2.99 0.00 1.21; Cu 0.00 2.99 1.21; Cu 0.00 -2.99 1.21"}, "the highest saddle for travel along [0 0 1], in r²SCAN": {"on a hop in which": "the guest moves 2.4 Å", "form": "The guest lies 1.81 Å from the nearest site, which is one of Al.", "guest's nearest atoms' distances, Å": {"Al": [2.33, 2.33, 2.33, 2.33], "Cu": [2.99, 2.99, 2.99, 2.99]}, "guest's Bader charge, e": -0.14, "guest's Bader volume, Å³": 6.3, "quanta of the guest's vibrations across the path, meV": [55, 55], "relaxation volume, Å³": 18.9, "strain energy of the fixed cell, eV": 0.09, "atoms around the guest (x y z from it, Å)": "Al 1.37 -1.37 1.30; Al -1.37 1.37 1.30; Al -1.37 -1.37 -1.30; Al 1.37 1.37 -1.30; Cu 2.99 0.00 0.00; Cu -2.99 0.00 0.00; Cu 0.00 2.99 0.00; Cu 0.00 -2.99 0.00; Al 2.08 2.08 1.25; Al -2.08 -2.08 1.25; Al 2.08 -2.08 -1.25; Al -2.08 2.08 -1.25"}, "the highest saddle for travel in all three dimensions, in r²SCAN": {"on a hop in which": "the guest moves 2.41 Å", "form": "The guest lies 1.61 Å from the nearest site, which is one of Al.", "guest's nearest atoms' distances, Å": {"Al": [2.05, 2.17, 2.23, 2.23], "Cu": [2.38, 2.38]}, "guest's Bader charge, e": -0.2, "guest's Bader volume, Å³": 5.0, "quanta of the guest's vibrations across the path, meV": [48, 64], "relaxation volume, Å³": 10.8, "strain energy of the fixed cell, eV": 0.03, "atoms around the guest (x y z from it, Å)": "Al 1.33 -1.33 -0.81; Al -0.08 0.08 2.17; Al -2.12 0.02 -0.70; Al -0.02 2.12 -0.70; Cu -1.00 -2.07 0.61; Cu 2.07 1.00 0.61; Cu -0.96 -1.98 -1.78; Cu 1.98 0.96 -1.78; Al -0.05 0.05 -2.96; Al -1.92 1.92 1.71"}, "path": {"about": "These hops can be repeated without end, with any steps between forms that differ by under 0.35 Å, which are taken to have no barrier and aren't listed. Energies here are r²SCAN's with the quicker settings, which can be 0.1 eV or more off, over form A, which is the lowest. A form with no energy wasn't fully relaxed in DFT, and its shape may be a learned potential's.", "forms": {"A": {"energy, eV": 0.0, "form": "The guest lies 1.35 Å from the nearest site, which is one of Al. Site with no atom of its own within 0.7 Å: Al (1.3 Å from the guest). An atom of Al (2.1 Å from the guest) lies off the sites, or shares one.", "guest's nearest atoms' distances, Å": {"Al": [2.05, 2.05]}}}, "hops": [{"from": "A", "to": "A", "in which": "the guest moves 2.4 Å", "top, eV": 0.6}]}, "run_times": ["a perfect crystal, relaxed in r²SCAN in VASP, 4 runs (1 to 6 atoms): 50 to 1,471 s each on 32 vCPUs (AMD EPYC, Intel Xeon).", "a perfect crystal, relaxed in PBEsol in VASP, 3 runs (1 to 6 atoms): 27 to 657 s each on 32 vCPUs (AMD EPYC).", "a perfect crystal, relaxed in RPBE in VASP, 3 runs (1 to 6 atoms): 27 to 984 s each on 32 vCPUs (AMD EPYC, Intel Xeon).", "a perfect crystal, relaxed in r²SCAN+rVV10 in VASP, 3 runs (1 to 6 atoms): 52 to 1,586 s each on 32 vCPUs (AMD EPYC, Intel Xeon).", "a reference gas, relaxed in r²SCAN in VASP, with its vibrations (1 atoms): 48 s on 16 vCPUs (AMD EPYC).", "a reference gas, relaxed in PBEsol in VASP, with its vibrations (1 atoms): 33 s on 16 vCPUs (AMD EPYC).", "a reference gas, relaxed in RPBE in VASP, with its vibrations (1 atoms): 43 s on 16 vCPUs (AMD EPYC).", "a reference gas, relaxed in r²SCAN+rVV10 in VASP, with its vibrations (1 atoms): 65 s on 16 vCPUs (AMD EPYC).", "single points in r²SCAN and r²SCAN+rVV10 in VASP, with Bader charges by critic2, and r²SCAN's levels on the fine mesh, 4 runs (96 to 97 atoms): 1,444 to 3,525 s each on 32 vCPUs (AMD EPYC).", "a PBEsol single point in VASP, on the coarse mesh, 4 runs (96 to 97 atoms): 329 to 510 s each on 16 vCPUs (AMD EPYC).", "a RPBE single point in VASP, on the coarse mesh, 4 runs (96 to 97 atoms): 402 to 1,007 s each on 16 vCPUs (AMD EPYC, Intel Xeon).", "a search for forms and paths with the learned potential PET-MAD-S 1.6, which only proposes structures (97 atoms): 620 s on 8 vCPUs (AMD EPYC).", "a search for forms and paths with the learned potential PET-OMAD-S 1.0, which only proposes structures (97 atoms): 508 s on 8 vCPUs (AMD EPYC).", "the choice of the next runs, with any further paths from the learned potential PET-MAD-S 1.6, 5 runs: 1 to 3 s each on 4 vCPUs (AMD EPYC, Intel Xeon).", "a r²SCAN single point in VASP, to screen a proposed structure, 9 runs (97 atoms): 374 to 1,091 s each on 16 vCPUs (AMD EPYC).", "a r²SCAN relaxation in VASP, with the guest's force constants (97 atoms): 1,311 s on 32 vCPUs (AMD EPYC).", "a r²SCAN search for a saddle in VASP, with the guest's force constants and a descent to its ends, 3 runs (97 atoms): 1,832 to 6,887 s each on 32 vCPUs (AMD EPYC, Intel Xeon).", "PBEsol single points in VASP, with and without spin, 2 runs (97 atoms): 781 to 847 s each on 16 vCPUs (Intel Xeon)."]}